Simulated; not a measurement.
{"material": "Pm-3m SrTiO₃(100) on R-3m CdCl₂(0001)", "family": "junctions of semiconductors and insulators", "design": {"substrate": "CdCl2", "film": "SrTiO3", "fit": 1}, "method": "One abrupt interface between two stoichiometric slabs in vacuum, at 0 K, with the film strained to the substrate. Indices are on the axes of each space group's standard setting. Each crystal was relaxed beforehand in r²SCAN+rVV10 in VASP. The learned potential PET-MAD ranked its faces and endings, and with D3 chose the arrangement, and but for magnetic metals and some other magnets set the film's thinning and inner displacements and each slab's far face, which DFT holds as they are. r²SCAN+rVV10 in our DFT code (PAW, 480 eV, dipole correction) relaxed up to 6 Å on each side of the interface, and the same atoms of each slab alone, for up to three pairs of endings. The values are those of the pair with the highest work of separation less the cost of its two cuts, which is the potential's less what the bare slabs gain in DFT. Band edges are those of the unstrained bulk crystals in HSE06, plus any spin–orbit shift from r²SCAN in VASP, lined up by the atoms' potentials in each slab's middle, and followed to the interface along any field there.", "check_against_measurements": {"summary": "The valence offsets were compared with published measurements on 103 pairs, whatever face was measured, and the conduction offsets on 40, many of them derived from measured gaps. They were 0.91 and 0.93 eV off (root mean square). Half of the valence offsets were within 0.38 eV, but 19 missed by over 1 eV, and the worst by 3.9 eV. Sorted afterwards, those with a face that is said to be made neutral by a partly filled plane, or with a warning of a field, did no better than predicting no change, and those with a gap of over 6 eV were about 1.2 eV off. The work and the dipole are unchecked. About a fifth of the library was added after this comparison: most of its magnets, ordered alloys and semimetals, every crystal of over 24 atoms, and those with Pr, Nd or a noble gas.", "properties": {"valence offset": {"bar": "missed, with a mean error in a change of 0.92 eV, against a bar of 0.35 and 1.76 for predicting no change", "least_change_taken_as_resolved": "0.95 eV"}, "conduction offset": {"bar": "missed, with a mean error in a change of 0.70 eV, against a bar of 0.35 and 1.42 for predicting no change", "least_change_taken_as_resolved": "0.95 eV"}}}, "known_limit": "Our DFT code often warns that a k-mesh, which is shifted off Γ, lacks the crystal's symmetry. For 107 bulk crystals with that warning, the HSE06 gaps were within 0.1 eV of VASP's. Its effect on the slabs is untested.", "warnings": ["Nothing tests how far the two crystals would react in time, or whether this interface could be grown. Other faces, endings or oxygen contents can give very different values."], "caution": "Some of these results are doubtful; see the notes after them.", "substrate": {"formula": "CdCl2", "space_group": "R-3m", "lattice_lengths_A": [3.84, 3.84, 17.376], "face": "(0001)", "cells_in_the_ending": 1, "outer_planes_before_relaxing": "Cl, Cd at 1.4 Å, Cl at 2.9 Å", "on_the_relaxed_bare_face": "each element's outermost atom lies at a depth of 0.0 Å for Cl and 1.4 Å for Cd", "hse06_gap_eV": 4.86, "r2scan_rvv10_gap_without_spin_orbit_coupling_eV": 4.06, "spin_orbit_coupling_included": true, "bare_ionisation_energy_eV": 8.77, "bare_electron_affinity_eV": 3.91}, "film": {"formula": "SrTiO3", "space_group": "Pm-3m", "lattice_lengths_A": [3.902, 3.902, 3.902], "face": "(100)", "cells_in_the_ending": 1, "outer_planes_before_relaxing": "SrO, TiO₂ at 2.0 Å", "on_the_relaxed_bare_face": "each element's outermost atom lies at a depth of 0.0 Å for O, 0.2 Å for Sr and 1.9 Å for Ti", "note": "The lattice lengths are the unstrained crystal's, and the bare levels the strained film's.", "hse06_gap_eV": 3.34, "r2scan_rvv10_gap_without_spin_orbit_coupling_eV": 2.27, "spin_orbit_coupling_included": true, "bare_ionisation_energy_eV": 4.59, "bare_electron_affinity_eV": 1.25}, "fit": "5 cells of SrTiO₃(100) on 6 of CdCl₂(0001), with [010] along [1-210], in 76.6 Å² and 197 atoms; the film is strained by +2.3% and −1.6% in the plane and +0.0% along its normal", "values": {"valence_offset_eV": 3.74, "conduction_offset_eV": 2.22, "work_of_separation_J_per_m2": 0.28, "shortest_distance_across_A": 3.19, "interface_dipole_eV": -0.44, "alignment": "staggered (type II), with the lower conduction edge in CdCl₂ and the higher valence edge in SrTiO₃"}, "standard_errors": {"valence_offset_eV": 0.98, "conduction_offset_eV": 0.98, "interface_dipole_eV": 0.31, "shortest_distance_across_A": 0.07}, "definitions": {"valence_offset_eV": "The film's valence edge less the substrate's.", "conduction_offset_eV": "The film's conduction edge less the substrate's.", "work_of_separation_J_per_m2": "The energy to part the interface into two relaxed slabs, with the film still strained.", "shortest_distance_across_A": "The shortest distance between an atom of the substrate and one of the film.", "interface_dipole_eV": "How far joining raises the film's levels against the substrate's, from where a common vacuum level puts them.", "standard_errors": "Rough allowances for tied endings, a field in a slab, charge in r²SCAN's bands or a semimetal's gap on the k-mesh. They aren't statistical, and leave out the method's own error."}, "search": ["the learned potential PET-MAD, with D3's dispersion, relaxed 32 placings of 2 pairs of endings, and has a work of separation of 0.57 J/m² for this one", "CdCl₂ ends, before relaxing and in one cell of its face, in Cl, Cd at 1.4 Å, Cl at 2.9 Å", "SrTiO₃ ends, before relaxing and in one cell of its face, in SrO, TiO₂ at 2.0 Å"], "other_endings": ["in the same DFT with SrTiO₃ ending in TiO₂, SrO at 2.0 Å, which ranks 0.01 J/m² behind: valence offset +1.79 eV, conduction offset +0.26 eV, dipole +0.18 eV and work of separation 0.28 J/m², with a bare ionisation energy of 7.16 eV for SrTiO₃ and O–Cl nearest across (its joined cell's furthest atom, of Ti, moved 0.16 Å)", "another pair of endings ties with the first, in this ranking or in the potential's alone, so its values could have come first"], "bonding": "shortest distance across 3.19 Å (O–Cl, the film's atom first); contacts within 1.17 times their covalent radii and 0.7 Å of both atoms' shortest: Sr–Cl 3.9 per nm² at 3.22–3.30 Å", "structure": {"cell_A": [[3.84, 0.0, 0.0], [0.0, 19.954, 0.0], [0.0, 0.0, 56.0]], "symbols": "Cl Cd Cl Cl Cd Cl Cl Cd Cl Cl Cd Cl Cl Cd Cl Cl Cd Cl Cl Cd Cl Cl Cd Cl Cl Cd Cl Cl Cd Cl Cl Cd Cl Cl Cd Cl Cl Cd Cl Cl Cd Cl Cl Cd Cl Cl Cd Cl Cl Cd Cl Cl Cd Cl Cl Cd Cl Cl Cd Cl Cl Cd Cl Cl Cd Cl Cl Cd Cl Cl Cd Cl Ti O O Sr O Ti O O Sr O Ti O O Sr O Ti O O Sr O Ti O O Sr O Ti O O Sr O Ti O O Sr O Ti O O Sr O Ti O O Sr O Ti O O Sr O Ti O O Sr O Ti O O Sr O Ti O O Sr O Ti O O Sr O Ti O O Sr O Ti O O Sr O Ti O O Sr O Ti O O Sr O Ti O O Sr O Ti O O Sr O Ti O O Sr O Ti O O Sr O Ti O O Sr O Ti O O Sr O Ti O O Sr O", "substrate_atoms": 72, "positions_from_the_learned_potential_A": [[1.92, 1.11, 7.59], [1.92, 3.32, 9.03], [3.84, 2.22, 10.46], [1.92, 3.33, 13.43], [3.84, 2.22, 14.87], [1.92, 1.11, 16.31], [3.84, 2.22, 19.22], [1.92, 1.11, 20.66], [1.92, 3.33, 22.1], [1.92, 1.1, 25.08], [0.02, 19.9, 26.43], [3.8, 2.14, 27.95], [3.84, 4.43, 7.59], [3.84, 6.65, 9.03], [1.92, 5.54, 10.46], [3.84, 6.65, 13.43], [1.92, 5.54, 14.87], [3.84, 4.43, 16.31], [1.92, 5.54, 19.22], [3.84, 4.43, 20.66], [3.84, 6.65, 22.1], [0.02, 4.42, 25.12], [1.92, 3.29, 26.48], [1.96, 5.54, 27.94], [1.92, 7.76, 7.59], [1.92, 9.98, 9.03], [3.84, 8.87, 10.46], [1.92, 9.98, 13.43], [3.84, 8.87, 14.87], [1.92, 7.76, 16.31], [3.84, 8.87, 19.22], [1.92, 7.76, 20.66], [1.92, 9.98, 22.1], [1.91, 7.76, 25.09], [0.0, 6.67, 26.46], [3.79, 8.94, 27.9], [3.84, 11.08, 7.59], [3.84, 13.3, 9.03], [1.92, 12.19, 10.46], [3.84, 13.3, 13.43], [1.92, 12.19, 14.87], [3.84, 11.09, 16.31], [1.92, 12.19, 19.22], [3.84, 11.09, 20.66], [3.84, 13.3, 22.1], [0.02, 11.06, 24.99], [1.92, 10.03, 26.4], [1.98, 12.28, 27.83], [1.92, 14.41, 7.59], [1.92, 16.63, 9.03], [3.84, 15.52, 10.46], [1.92, 16.63, 13.43], [3.84, 15.52, 14.87], [1.92, 14.41, 16.31], [3.84, 15.52, 19.22], [1.92, 14.41, 20.66], [1.92, 16.63, 22.1], [1.91, 14.4, 24.91], [0.01, 13.33, 26.3], [3.8, 15.52, 27.78], [3.84, 17.73, 7.59], [3.84, 19.95, 9.03], [1.92, 18.84, 10.46], [3.84, 19.95, 13.43], [1.92, 18.85, 14.87], [3.84, 17.74, 16.31], [1.92, 18.85, 19.22], [3.84, 17.74, 20.66], [3.84, 19.95, 22.1], [0.02, 17.76, 24.96], [1.92, 16.6, 26.3], [1.98, 18.74, 27.88], [0.93, 19.37, 48.26], [2.86, 19.55, 48.41], [0.94, 1.61, 48.28], [2.85, 1.45, 46.51], [0.94, 19.52, 46.42], [0.93, 19.4, 44.45], [2.86, 19.55, 44.47], [0.94, 1.58, 44.46], [2.85, 1.52, 42.53], [0.93, 19.48, 42.53], [0.93, 19.48, 40.58], [2.85, 19.48, 40.58], [0.93, 1.52, 40.58], [2.85, 1.52, 38.62], [0.93, 19.48, 38.62], [0.93, 19.48, 36.67], [2.85, 19.48, 36.67], [0.93, 1.52, 36.67], [2.85, 1.5, 34.76], [0.93, 19.49, 34.76], [0.92, 19.42, 32.72], [2.84, 19.5, 32.81], [0.93, 1.54, 32.79], [2.86, 1.47, 31.01], [0.9, 19.53, 30.86], [0.93, 15.38, 48.26], [2.86, 15.56, 48.41], [0.94, 17.57, 48.28], [2.85, 17.41, 46.51], [0.94, 15.53, 46.42], [0.93, 15.41, 44.45], [2.86, 15.56, 44.47], [0.94, 17.55, 44.46], [2.85, 17.48, 42.53], [0.93, 15.49, 42.53], [0.93, 15.49, 40.58], [2.85, 15.49, 40.58], [0.93, 17.48, 40.58], [2.85, 17.48, 38.62], [0.93, 15.49, 38.62], [0.93, 15.49, 36.67], [2.85, 15.49, 36.67], [0.93, 17.48, 36.67], [2.85, 17.46, 34.75], [0.94, 15.5, 34.76], [0.93, 15.42, 32.71], [2.87, 15.51, 32.79], [0.93, 17.5, 32.76], [2.85, 17.43, 30.98], [0.98, 15.52, 30.85], [0.93, 11.39, 48.26], [2.86, 11.57, 48.41], [0.94, 13.58, 48.28], [2.85, 13.42, 46.51], [0.94, 11.54, 46.42], [0.93, 11.42, 44.45], [2.86, 11.57, 44.47], [0.94, 13.55, 44.46], [2.85, 13.49, 42.53], [0.93, 11.5, 42.53], [0.93, 11.5, 40.58], [2.85, 11.5, 40.58], [0.93, 13.49, 40.58], [2.85, 13.49, 38.62], [0.93, 11.5, 38.62], [0.93, 11.5, 36.67], [2.85, 11.5, 36.67], [0.93, 13.49, 36.67], [2.85, 13.47, 34.75], [0.93, 11.51, 34.76], [0.92, 11.43, 32.72], [2.84, 11.52, 32.8], [0.93, 13.51, 32.76], [2.83, 13.41, 30.98], [0.91, 11.5, 30.86], [0.93, 7.4, 48.26], [2.86, 7.58, 48.41], [0.94, 9.59, 48.28], [2.85, 9.43, 46.51], [0.94, 7.55, 46.42], [0.93, 7.42, 44.45], [2.86, 7.58, 44.47], [0.94, 9.56, 44.46], [2.85, 9.5, 42.53], [0.93, 7.51, 42.53], [0.93, 7.51, 40.58], [2.85, 7.51, 40.58], [0.93, 9.5, 40.58], [2.85, 9.5, 38.62], [0.93, 7.51, 38.62], [0.93, 7.51, 36.67], [2.85, 7.51, 36.67], [0.93, 9.5, 36.67], [2.85, 9.48, 34.76], [0.94, 7.52, 34.77], [0.93, 7.44, 32.73], [2.86, 7.53, 32.81], [0.93, 9.52, 32.79], [2.86, 9.43, 31.0], [0.94, 7.52, 30.87], [0.93, 3.41, 48.26], [2.86, 3.59, 48.41], [0.94, 5.6, 48.28], [2.85, 5.44, 46.51], [0.94, 3.56, 46.42], [0.93, 3.43, 44.45], [2.86, 3.59, 44.47], [0.94, 5.57, 44.46], [2.85, 5.51, 42.53], [0.93, 3.52, 42.53], [0.93, 3.52, 40.58], [2.85, 3.52, 40.58], [0.93, 5.51, 40.58], [2.85, 5.51, 38.62], [0.93, 3.52, 38.62], [0.93, 3.52, 36.67], [2.85, 3.52, 36.67], [0.93, 5.51, 36.67], [2.86, 5.49, 34.77], [0.94, 3.53, 34.77], [0.93, 3.45, 32.73], [2.86, 3.53, 32.81], [0.94, 5.53, 32.8], [2.84, 5.45, 31.02], [0.95, 3.56, 30.87]], "relaxed_positions_A": [[1.92, 1.11, 7.59], [1.92, 3.32, 9.03], [3.84, 2.22, 10.46], [1.92, 3.33, 13.43], [3.84, 2.22, 14.87], [1.92, 1.11, 16.31], [3.84, 2.22, 19.22], [1.92, 1.11, 20.66], [1.92, 3.33, 22.1], [1.92, 1.11, 25.08], [0.02, 19.9, 26.48], [3.82, 2.14, 27.96], [3.84, 4.43, 7.59], [3.84, 6.65, 9.03], [1.92, 5.54, 10.46], [3.84, 6.65, 13.43], [1.92, 5.54, 14.87], [3.84, 4.43, 16.31], [1.92, 5.54, 19.22], [3.84, 4.43, 20.66], [3.84, 6.65, 22.1], [0.01, 4.42, 25.13], [1.92, 3.29, 26.55], [1.94, 5.54, 27.97], [1.92, 7.76, 7.59], [1.92, 9.98, 9.03], [3.84, 8.87, 10.46], [1.92, 9.98, 13.43], [3.84, 8.87, 14.87], [1.92, 7.76, 16.31], [3.84, 8.87, 19.22], [1.92, 7.76, 20.66], [1.92, 9.98, 22.1], [1.91, 7.75, 25.09], [-0.0, 6.67, 26.53], [3.81, 8.94, 27.92], [3.84, 11.08, 7.59], [3.84, 13.3, 9.03], [1.92, 12.19, 10.46], [3.84, 13.3, 13.43], [1.92, 12.19, 14.87], [3.84, 11.09, 16.31], [1.92, 12.19, 19.22], [3.84, 11.09, 20.66], [3.84, 13.3, 22.1], [0.02, 11.07, 24.99], [1.92, 10.02, 26.45], [1.97, 12.27, 27.84], [1.92, 14.41, 7.59], [1.92, 16.63, 9.03], [3.84, 15.52, 10.46], [1.92, 16.63, 13.43], [3.84, 15.52, 14.87], [1.92, 14.41, 16.31], [3.84, 15.52, 19.22], [1.92, 14.41, 20.66], [1.92, 16.63, 22.1], [1.91, 14.4, 24.92], [0.01, 13.33, 26.36], [3.81, 15.52, 27.81], [3.84, 17.73, 7.59], [3.84, 19.95, 9.03], [1.92, 18.84, 10.46], [3.84, 19.95, 13.43], [1.92, 18.85, 14.87], [3.84, 17.74, 16.31], [1.92, 18.85, 19.22], [3.84, 17.74, 20.66], [3.84, 19.95, 22.1], [0.02, 17.75, 24.96], [1.92, 16.6, 26.35], [1.97, 18.75, 27.89], [0.93, 19.37, 48.26], [2.86, 19.55, 48.41], [0.94, 1.6, 48.28], [2.85, 1.44, 46.51], [0.93, 19.52, 46.41], [0.93, 19.39, 44.45], [2.85, 19.55, 44.47], [0.93, 1.58, 44.46], [2.85, 1.51, 42.53], [0.93, 19.47, 42.53], [0.93, 19.47, 40.58], [2.85, 19.47, 40.58], [0.93, 1.51, 40.58], [2.85, 1.51, 38.62], [0.93, 19.47, 38.62], [0.93, 19.47, 36.67], [2.85, 19.47, 36.67], [0.93, 1.51, 36.67], [2.85, 1.5, 34.78], [0.93, 19.48, 34.74], [0.93, 19.44, 32.73], [2.84, 19.48, 32.78], [0.93, 1.53, 32.78], [2.85, 1.48, 31.04], [0.91, 19.51, 30.84], [0.93, 15.38, 48.26], [2.86, 15.56, 48.41], [0.94, 17.56, 48.28], [2.85, 17.41, 46.51], [0.93, 15.53, 46.41], [0.93, 15.4, 44.45], [2.85, 15.56, 44.47], [0.93, 17.54, 44.46], [2.85, 17.48, 42.53], [0.93, 15.48, 42.53], [0.93, 15.48, 40.58], [2.85, 15.48, 40.58], [0.93, 17.48, 40.58], [2.85, 17.48, 38.62], [0.93, 15.48, 38.62], [0.93, 15.48, 36.67], [2.85, 15.48, 36.67], [0.93, 17.48, 36.67], [2.85, 17.47, 34.77], [0.94, 15.49, 34.74], [0.94, 15.44, 32.73], [2.86, 15.5, 32.78], [0.93, 17.49, 32.77], [2.85, 17.44, 31.03], [0.96, 15.51, 30.83], [0.93, 11.39, 48.26], [2.86, 11.57, 48.41], [0.94, 13.57, 48.28], [2.85, 13.41, 46.51], [0.93, 11.53, 46.41], [0.93, 11.41, 44.45], [2.85, 11.57, 44.47], [0.93, 13.55, 44.46], [2.85, 13.49, 42.53], [0.93, 11.49, 42.53], [0.93, 11.49, 40.58], [2.85, 11.49, 40.58], [0.93, 13.49, 40.58], [2.85, 13.49, 38.62], [0.93, 11.49, 38.62], [0.93, 11.49, 36.67], [2.85, 11.49, 36.67], [0.93, 13.49, 36.67], [2.85, 13.47, 34.77], [0.93, 11.5, 34.74], [0.93, 11.45, 32.73], [2.85, 11.51, 32.78], [0.93, 13.5, 32.77], [2.85, 13.45, 31.03], [0.91, 11.5, 30.83], [0.93, 7.4, 48.26], [2.86, 7.58, 48.41], [0.94, 9.58, 48.28], [2.85, 9.42, 46.51], [0.93, 7.54, 46.41], [0.93, 7.42, 44.45], [2.85, 7.58, 44.47], [0.93, 9.56, 44.46], [2.85, 9.5, 42.53], [0.93, 7.5, 42.53], [0.93, 7.5, 40.58], [2.85, 7.5, 40.58], [0.93, 9.5, 40.58], [2.85, 9.5, 38.62], [0.93, 7.5, 38.62], [0.93, 7.5, 36.67], [2.85, 7.5, 36.67], [0.93, 9.5, 36.67], [2.85, 9.48, 34.78], [0.93, 7.51, 34.74], [0.93, 7.46, 32.74], [2.85, 7.52, 32.79], [0.93, 9.51, 32.78], [2.86, 9.46, 31.04], [0.94, 7.51, 30.84], [0.93, 3.4, 48.26], [2.86, 3.58, 48.41], [0.94, 5.59, 48.28], [2.85, 5.43, 46.51], [0.93, 3.55, 46.41], [0.93, 3.43, 44.45], [2.85, 3.58, 44.47], [0.93, 5.57, 44.46], [2.85, 5.51, 42.53], [0.93, 3.51, 42.53], [0.93, 3.51, 40.58], [2.85, 3.51, 40.58], [0.93, 5.51, 40.58], [2.85, 5.51, 38.62], [0.93, 3.51, 38.62], [0.93, 3.51, 36.67], [2.85, 3.51, 36.67], [0.93, 5.51, 36.67], [2.85, 5.49, 34.78], [0.93, 3.52, 34.74], [0.93, 3.47, 32.74], [2.86, 3.52, 32.79], [0.93, 5.52, 32.79], [2.85, 5.47, 31.05], [0.94, 3.54, 30.84]], "largest_force_eV_per_A": 0.012}, "notes_on_the_results": {"warnings": ["The slab of SrTiO₃ carries a field, by which its levels are put 0.30 eV higher at the interface than in its middle. The values are less sure for that.", "The joined cell has next to no gap in r²SCAN, so the offsets depend on how the states there are filled."]}, "run_times": ["structure search with the learned potential PET-MAD and D3 (197 atoms): 520 s on 16 vCPUs (AMD EPYC).", "r²SCAN+rVV10 potentials and edges of a bulk crystal in our DFT code, 2 runs (3 to 5 atoms): 4 to 5 s each on 16 vCPUs (AMD EPYC).", "HSE06 band edges of a bulk crystal in our DFT code, 2 runs (3 to 5 atoms): 5 s each on 16 vCPUs (AMD EPYC, Intel Xeon).", "r²SCAN+rVV10 relaxation of a slab in our DFT code, 5 runs (72 to 197 atoms): 43 to 2,336 s each on 16 vCPUs (AMD EPYC, Intel Xeon).", "r²SCAN+rVV10 single point of a slab in our DFT code, 5 runs (72 to 197 atoms): 35 to 1,280 s each on 16 vCPUs (AMD EPYC, Intel Xeon)."]}